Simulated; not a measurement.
{"formula": "Ba2InSe4", "space_group": "P-1", "property": "orbital make-up of the electronic states", "method": {"name": "r²SCAN+rVV10, with Löwdin's projections of the states", "program": "our DFT code", "known_error": "In our tests on 61 crystals, our DFT code and VASP agreed within 0.05 eV on a centre and 1 point on a share nine times in ten, but another choice of orbitals often changes a share by 10 to 60% of itself, and typically moves a centre by 0.1 eV, or by 0.3 for an early metal's d and 0.7 for a metal's p."}, "notes": ["Our DFT code projects the states on free atoms' orbitals, made orthogonal by Löwdin's method, and our own script averages over energy, so counts and shares are approximate.", "A shell's centre is the mean energy of the middle 80% of its filled states, over all its element's atoms, and its marks are the means around their 10% and 90% points. Its count includes its share of the bonds, so a formally empty shell has one too.", "Energies are from the valence-band top, and states are counted down to −17 eV. A shell may have gaps between its marks, so its centre is a mean and needn't be a level. Weight in a distant band can pull a mark far out, and the centre too.", "The shares of the highest filled and the lowest empty state are means over any states that are degenerate with them. Those within 0.3 eV can differ, since a flatter band nearby can outweigh that state.", "The rest of the states lies in shells that aren't named, such as most elements' outer s, or in no orbital, as between the atoms. Most metals' empty p shells aren't projected on, so their neighbours' counts and shares take in part of that weight.", "The empty d shell of Ba is projected on for the shares, and not for the counts.", "The d shell of Ba is wide enough to take in part of the neighbours' states, so its weight in the filled states can be too high.", "These states are calculated without spin–orbit coupling, which would split Ba 5p, In 5p and Se 4p.", "The remaining notes are on the crystal's structure and ground state.", "The gap in r²SCAN+rVV10 is typically 20 to 30% too narrow, by our tests."], "structure": {"cell": {"a": 6.481, "b": 10.433, "c": 13.506, "alpha": 104.48, "beta": 90.32, "gamma": 91.04}, "sites": [["Ba", "2i", 0.2386, 0.0791, 0.379], ["Ba", "2i", 0.2549, 0.433, 0.1101], ["Ba", "2i", 0.2554, 0.6219, 0.4769], ["Ba", "2i", 0.2583, 0.8925, 0.85], ["In", "2i", 0.1586, 0.8032, 0.1082], ["In", "2i", 0.3278, 0.206, 0.6971], ["Se", "2i", 0.0641, 0.3522, 0.312], ["Se", "2i", 0.2396, 0.3372, 0.5699], ["Se", "2i", 0.2447, 0.2198, 0.8852], ["Se", "2i", 0.2434, 0.0433, 0.1133], ["Se", "2i", 0.2467, 0.6266, 0.9466], ["Se", "2i", 0.2627, 0.9556, 0.6051], ["Se", "2i", 0.2672, 0.7455, 0.2781], ["Se", "2i", 0.4329, 0.3512, 0.3115]], "relaxed_in": "r²SCAN+rVV10", "starting_structure": "a guess, made by putting other elements into another crystal's structure, and relaxing or resizing it with learned potentials"}, "values": {"filled_shells": {"Ba 5p": {"electrons_per_atom": 6.0, "centre_eV": -12.49, "lower_mark_eV": -13.0, "upper_mark_eV": -11.5}, "In 5s": {"electrons_per_atom": 1.0, "centre_eV": -6.04, "lower_mark_eV": -12.5, "upper_mark_eV": -4.2}, "In 5p": {"electrons_per_atom": 1.7, "centre_eV": null, "lower_mark_eV": null, "upper_mark_eV": -1.7}, "Se 4p": {"electrons_per_atom": 4.9, "centre_eV": -1.77, "lower_mark_eV": -4.0, "upper_mark_eV": -0.6}}, "shares_within_0.3_eV_of_the_valence_band_top_percent": {"Se 4p": 88, "Ba 5d": 8, "In 5p": 1, "the rest": 3}, "shares_within_0.3_eV_of_the_conduction_band_bottom_percent": {"Se 4p": 68, "Ba 5d": 17, "In 5s": 1, "the rest": 14}, "shares_of_the_highest_filled_state_percent": {"Se 4p": 91, "Ba 5d": 6, "the rest": 3}, "shares_of_the_lowest_empty_state_percent": {"Se 4p": 66, "Ba 5d": 17, "In 5s": 1, "In 5p": 1, "the rest": 16}}, "ground_state": {"method": "r²SCAN+rVV10", "program": "our DFT code", "energy_above_hull_meV_per_atom": 2, "magnetic_order": "none"}, "notes_on_the_results": {"notes": ["Part of In 5p lies far down, among the s bands, which pull its lower mark down to −12.7 eV, and can pull its centre too, which comes out at −5.21 eV, so neither is given as a value.", "The highest energy at which Ba 5p holds most of the states is −11.89 eV, with no empty range between that and the next filled states."]}, "run_times": {"this_property": ["Our DFT code, r²SCAN+rVV10 single point with density of states, 2 runs (28 atoms, 36 k-points, 270-point k-mesh for the density of states): 6.3 to 6.5 min each on 16 vCPUs (AMD EPYC).", "Of these, the runs added for the analysis of the shells (methods run: r²SCAN+rVV10) used 1.7 vCPU-hours.", "Of these, the runs added for the analysis of the band edges (methods run: r²SCAN+rVV10) used 1.7 vCPU-hours.", "A calculation may also rest on runs that weren't added for it."]}}